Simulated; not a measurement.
{"material": "P6₃mc GaN(11-20) on I4/mcm AgAuF₄(100)", "family": "junctions of semiconductors and insulators", "design": {"substrate": "AgAuF4", "film": "GaN", "fit": 1}, "method": "One abrupt interface between two stoichiometric slabs in vacuum, at 0 K, with the film strained to the substrate. Indices are on the axes of each space group's standard setting. Each crystal was relaxed beforehand in r²SCAN+rVV10 in VASP. The learned potential PET-MAD ranked its faces and endings, and with D3 chose the arrangement, and but for magnetic metals and some other magnets set the film's thinning and inner displacements and each slab's far face, which DFT holds as they are. r²SCAN+rVV10 in our DFT code (PAW, 480 eV, dipole correction) relaxed up to 6 Å on each side of the interface, and the same atoms of each slab alone, for up to three pairs of endings. The values are those of the pair with the highest work of separation less the cost of its two cuts, which is the potential's less what the bare slabs gain in DFT. Band edges are those of the unstrained bulk crystals in HSE06, plus any spin–orbit shift from r²SCAN in VASP, lined up by the atoms' potentials in each slab's middle, and followed to the interface along any field there.", "check_against_measurements": {"summary": "The valence offsets were compared with published measurements on 103 pairs, whatever face was measured, and the conduction offsets on 40, many of them derived from measured gaps. They were 0.91 and 0.93 eV off (root mean square). Half of the valence offsets were within 0.38 eV, but 19 missed by over 1 eV, and the worst by 3.9 eV. Sorted afterwards, those with a face that is said to be made neutral by a partly filled plane, or with a warning of a field, did no better than predicting no change, and those with a gap of over 6 eV were about 1.2 eV off. The work and the dipole are unchecked. About a fifth of the library was added after this comparison: most of its magnets, ordered alloys and semimetals, every crystal of over 24 atoms, and those with Pr, Nd or a noble gas.", "properties": {"valence offset": {"bar": "missed, with a mean error in a change of 0.92 eV, against a bar of 0.35 and 1.76 for predicting no change", "least_change_taken_as_resolved": "0.95 eV"}, "conduction offset": {"bar": "missed, with a mean error in a change of 0.70 eV, against a bar of 0.35 and 1.42 for predicting no change", "least_change_taken_as_resolved": "0.95 eV"}}}, "known_limit": "Our DFT code often warns that a k-mesh, which is shifted off Γ, lacks the crystal's symmetry. For 107 bulk crystals with that warning, the HSE06 gaps were within 0.1 eV of VASP's. Its effect on the slabs is untested.", "warnings": ["Nothing tests how far the two crystals would react in time, or whether this interface could be grown. Other faces, endings or oxygen contents can give very different values."], "caution": "Some of these results are doubtful; see the notes after them.", "substrate": {"formula": "AgAuF4", "space_group": "I4/mcm", "lattice_lengths_A": [5.623, 5.623, 10.803], "face": "(100)", "cells_in_the_ending": 1, "outer_planes_before_relaxing": "F₄, Ag₂Au₂ at 1.0 Å, F₄ at 2.0 Å, F₄ at 2.8 Å", "on_the_relaxed_bare_face": "each element's outermost atom lies at a depth of 0.0 Å for F, 0.9 Å for Au and 1.0 Å for Ag", "hse06_gap_eV": 2.3, "r2scan_rvv10_gap_without_spin_orbit_coupling_eV": 1.03, "spin_orbit_coupling_included": true, "bare_ionisation_energy_eV": 7.97, "bare_electron_affinity_eV": 5.67}, "film": {"formula": "GaN", "space_group": "P6_3mc", "lattice_lengths_A": [3.182, 3.182, 5.183], "face": "(11-20)", "cells_in_the_ending": 1, "outer_planes_before_relaxing": "Ga₂N₂, Ga₂N₂ at 1.6 Å", "on_the_relaxed_bare_face": "each element's outermost atom lies at a depth of 0.0 Å for N and 0.2 Å for Ga", "note": "The lattice lengths are the unstrained crystal's, and the bare levels the strained film's.", "hse06_gap_eV": 3.2, "r2scan_rvv10_gap_without_spin_orbit_coupling_eV": 2.32, "spin_orbit_coupling_included": true, "bare_ionisation_energy_eV": 6.69, "bare_electron_affinity_eV": 3.5}, "fit": "2 cells of GaN(11-20) on 1 of AgAuF₄(100), with [1-100] along [010], in 60.7 Å² and 192 atoms; the film is strained by +4.2% and +2.0% in the plane and −1.4% along its normal", "values": {"valence_offset_eV": -0.35, "conduction_offset_eV": 0.55, "work_of_separation_J_per_m2": 2.24, "shortest_distance_across_A": 1.82, "interface_dipole_eV": -1.62, "alignment": "straddling (type I), with the lower conduction edge in AgAuF₄ and the higher valence edge in AgAuF₄"}, "standard_errors": {}, "definitions": {"valence_offset_eV": "The film's valence edge less the substrate's.", "conduction_offset_eV": "The film's conduction edge less the substrate's.", "work_of_separation_J_per_m2": "The energy to part the interface into two relaxed slabs, with the film still strained.", "shortest_distance_across_A": "The shortest distance between an atom of the substrate and one of the film.", "interface_dipole_eV": "How far joining raises the film's levels against the substrate's, from where a common vacuum level puts them."}, "search": ["the learned potential PET-MAD, with D3's dispersion, relaxed 32 placings, and has a work of separation of 2.17 J/m² for this one", "AgAuF₄ ends, before relaxing and in one cell of its face, in F₄, Ag₂Au₂ at 1.0 Å, F₄ at 2.0 Å, F₄ at 2.8 Å", "GaN ends, before relaxing and in one cell of its face, in Ga₂N₂, Ga₂N₂ at 1.6 Å"], "other_endings": [], "bonding": "shortest distance across 1.82 Å (Ga–F, the film's atom first); contacts within 1.17 times their covalent radii and 0.7 Å of both atoms' shortest: Ga–F 6.6 per nm² at 1.82–1.97 Å, N–Au 3.3 per nm² at 2.03–2.04 Å, N–Ag 3.3 per nm² at 2.24–2.31 Å", "structure": {"cell_A": [[5.623, 0.0, 0.0], [0.0, 10.803, 0.0], [0.0, 0.0, 53.76]], "symbols": "F F F F Ag Ag Au Au F F F F F F F F Ag Ag Au Au F F F F F F F F Ag Ag Au Au F F F F F F F F Ag Ag Au Au F F F F F F F F Ag Ag Au Au F F F F F F F F Ag Ag Au Au F F F F F F F F Ag Ag Au Au F F F F F F F F Ag Ag Au Au F F F F Ga Ga N N Ga Ga N N Ga Ga N N Ga Ga N N Ga Ga N N Ga Ga N N Ga Ga N N Ga Ga N N Ga Ga N N Ga Ga N N Ga Ga N N Ga Ga N N Ga Ga N N Ga Ga N N Ga Ga N N Ga Ga N N Ga Ga N N Ga Ga N N Ga Ga N N Ga Ga N N Ga Ga N N Ga Ga N N Ga Ga N N Ga Ga N N", "substrate_atoms": 96, "positions_from_the_learned_potential_A": [[1.2, 6.76, 6.84], [4.45, 9.42, 6.84], [1.19, 4.03, 6.84], [4.43, 1.35, 6.84], [2.81, 2.69, 7.81], [2.81, 8.1, 7.82], [0.16, 5.4, 7.73], [5.47, 10.8, 7.73], [4.7, 4.04, 8.64], [0.91, 1.36, 8.64], [4.72, 6.76, 8.64], [0.93, 9.44, 8.64], [3.75, 1.38, 9.69], [1.87, 4.01, 9.69], [3.76, 9.42, 9.7], [1.87, 6.78, 9.69], [0.0, 8.1, 10.6], [5.62, 2.7, 10.6], [2.78, 10.8, 10.66], [2.85, 5.4, 10.66], [1.8, 9.42, 11.63], [3.82, 6.78, 11.62], [1.8, 1.38, 11.63], [3.82, 4.02, 11.63], [0.98, 6.78, 12.53], [4.64, 9.42, 12.53], [0.98, 4.02, 12.53], [4.64, 1.38, 12.53], [2.81, 2.7, 13.51], [2.81, 8.1, 13.51], [5.62, 5.4, 13.51], [5.62, 0.0, 13.51], [4.64, 4.02, 14.49], [0.98, 1.38, 14.49], [4.64, 6.78, 14.49], [0.98, 9.42, 14.49], [3.79, 1.38, 15.34], [1.83, 4.02, 15.34], [3.79, 9.42, 15.34], [1.83, 6.78, 15.34], [5.62, 8.1, 16.32], [5.62, 2.7, 16.32], [2.81, 0.0, 16.32], [2.81, 5.4, 16.32], [1.83, 9.42, 17.31], [3.79, 6.78, 17.31], [1.83, 1.38, 17.31], [3.79, 4.02, 17.31], [0.98, 6.78, 18.15], [4.64, 9.42, 18.15], [0.98, 4.02, 18.15], [4.64, 1.38, 18.15], [2.81, 2.7, 19.13], [2.81, 8.1, 19.13], [5.62, 5.4, 19.13], [5.62, 0.0, 19.13], [4.64, 4.02, 20.12], [0.98, 1.38, 20.12], [4.64, 6.78, 20.12], [0.98, 9.42, 20.12], [3.79, 1.38, 20.96], [1.83, 4.02, 20.96], [3.79, 9.42, 20.96], [1.83, 6.78, 20.96], [5.62, 8.1, 21.95], [5.62, 2.7, 21.95], [2.81, 0.0, 21.95], [2.81, 5.4, 21.95], [1.83, 9.42, 22.93], [3.79, 6.78, 22.93], [1.83, 1.38, 22.93], [3.79, 4.02, 22.93], [0.9, 6.84, 23.89], [4.69, 9.39, 23.79], [0.98, 4.09, 23.77], [4.62, 1.35, 23.79], [2.82, 2.66, 24.78], [2.8, 8.08, 24.83], [0.03, 5.39, 24.86], [5.6, 10.8, 24.79], [4.92, 3.86, 25.84], [0.86, 1.44, 25.76], [4.65, 6.74, 25.88], [0.89, 9.42, 25.85], [2.86, 1.67, 27.34], [2.48, 4.55, 26.03], [3.53, 9.92, 26.21], [1.93, 6.95, 27.06], [5.51, 8.17, 27.65], [0.16, 2.77, 27.65], [2.92, 10.65, 27.94], [2.59, 5.31, 27.85], [3.16, 8.74, 28.5], [5.23, 5.73, 28.37], [5.48, 0.35, 28.25], [3.34, 3.65, 28.65], [4.94, 2.37, 46.72], [3.5, 10.47, 46.72], [5.12, 0.54, 46.92], [3.32, 8.64, 46.92], [2.32, 2.51, 45.45], [0.5, 10.61, 45.45], [2.33, 0.5, 45.42], [0.49, 8.6, 45.42], [5.14, 2.5, 43.81], [3.3, 10.6, 43.81], [5.15, 0.49, 43.84], [3.29, 8.59, 43.84], [2.34, 2.5, 42.27], [0.48, 10.61, 42.27], [2.33, 0.5, 42.27], [0.49, 8.6, 42.27], [5.15, 2.5, 40.7], [3.29, 10.61, 40.7], [5.14, 0.5, 40.7], [3.3, 8.6, 40.7], [2.34, 2.5, 39.13], [0.48, 10.61, 39.13], [2.33, 0.5, 39.13], [0.49, 8.6, 39.13], [5.15, 2.5, 37.57], [3.29, 10.61, 37.56], [5.14, 0.5, 37.56], [3.3, 8.6, 37.57], [2.34, 2.5, 36.0], [0.48, 10.61, 36.0], [2.33, 0.5, 36.0], [0.49, 8.6, 36.0], [5.16, 2.5, 34.43], [3.29, 10.6, 34.43], [5.14, 0.49, 34.43], [3.3, 8.6, 34.45], [2.35, 2.5, 32.89], [0.49, 10.6, 32.88], [2.34, 0.49, 32.86], [0.48, 8.59, 32.88], [5.17, 2.5, 31.27], [3.33, 10.59, 31.31], [5.15, 0.5, 31.31], [3.3, 8.6, 31.34], [2.29, 2.49, 29.85], [0.53, 10.55, 29.83], [2.34, 0.53, 29.78], [0.49, 8.64, 29.8], [4.94, 7.77, 46.72], [3.5, 5.07, 46.72], [5.12, 5.95, 46.92], [3.32, 3.24, 46.92], [2.32, 7.91, 45.45], [0.5, 5.21, 45.45], [2.33, 5.9, 45.42], [0.49, 3.2, 45.42], [5.14, 7.9, 43.81], [3.3, 5.2, 43.81], [5.15, 5.89, 43.84], [3.29, 3.19, 43.84], [2.34, 7.91, 42.27], [0.48, 5.2, 42.27], [2.33, 5.9, 42.27], [0.49, 3.19, 42.27], [5.15, 7.91, 40.7], [3.29, 5.2, 40.7], [5.14, 5.9, 40.7], [3.3, 3.19, 40.7], [2.34, 7.91, 39.13], [0.48, 5.2, 39.13], [2.33, 5.9, 39.13], [0.49, 3.19, 39.13], [5.15, 7.91, 37.57], [3.29, 5.2, 37.56], [5.14, 5.9, 37.56], [3.3, 3.19, 37.57], [2.34, 7.91, 36.0], [0.48, 5.2, 36.0], [2.33, 5.9, 36.0], [0.49, 3.19, 36.0], [5.15, 7.9, 34.43], [3.29, 5.2, 34.43], [5.14, 5.9, 34.44], [3.31, 3.2, 34.44], [2.33, 7.9, 32.9], [0.48, 5.2, 32.88], [2.33, 5.89, 32.85], [0.5, 3.19, 32.88], [5.13, 7.9, 31.27], [3.32, 5.18, 31.28], [5.13, 5.9, 31.33], [3.33, 3.18, 31.34], [2.19, 7.88, 29.92], [0.48, 5.14, 29.85], [2.29, 5.96, 29.78], [0.56, 3.23, 29.8]], "relaxed_positions_A": [[1.2, 6.76, 6.84], [4.45, 9.42, 6.84], [1.19, 4.03, 6.84], [4.43, 1.35, 6.84], [2.81, 2.69, 7.81], [2.81, 8.1, 7.82], [0.16, 5.4, 7.73], [5.47, 10.8, 7.73], [4.7, 4.04, 8.64], [0.91, 1.36, 8.64], [4.72, 6.76, 8.64], [0.93, 9.44, 8.64], [3.75, 1.38, 9.69], [1.87, 4.01, 9.69], [3.76, 9.42, 9.7], [1.87, 6.78, 9.69], [0.0, 8.1, 10.6], [5.62, 2.7, 10.6], [2.78, 10.8, 10.66], [2.85, 5.4, 10.66], [1.8, 9.42, 11.63], [3.82, 6.78, 11.62], [1.8, 1.38, 11.63], [3.82, 4.02, 11.63], [0.98, 6.78, 12.53], [4.64, 9.42, 12.53], [0.98, 4.02, 12.53], [4.64, 1.38, 12.53], [2.81, 2.7, 13.51], [2.81, 8.1, 13.51], [5.62, 5.4, 13.51], [5.62, 0.0, 13.51], [4.64, 4.02, 14.49], [0.98, 1.38, 14.49], [4.64, 6.78, 14.49], [0.98, 9.42, 14.49], [3.79, 1.38, 15.34], [1.83, 4.02, 15.34], [3.79, 9.42, 15.34], [1.83, 6.78, 15.34], [5.62, 8.1, 16.32], [5.62, 2.7, 16.32], [2.81, 0.0, 16.32], [2.81, 5.4, 16.32], [1.83, 9.42, 17.31], [3.79, 6.78, 17.31], [1.83, 1.38, 17.31], [3.79, 4.02, 17.31], [0.98, 6.78, 18.15], [4.64, 9.42, 18.15], [0.98, 4.02, 18.15], [4.64, 1.38, 18.15], [2.81, 2.7, 19.13], [2.81, 8.1, 19.13], [5.62, 5.4, 19.13], [5.62, 0.0, 19.13], [4.64, 4.02, 20.12], [0.98, 1.38, 20.12], [4.64, 6.78, 20.12], [0.98, 9.42, 20.12], [3.79, 1.38, 20.96], [1.83, 4.02, 20.96], [3.79, 9.42, 20.96], [1.83, 6.78, 20.96], [5.62, 8.1, 21.95], [5.62, 2.7, 21.95], [2.81, 0.0, 21.95], [2.81, 5.4, 21.95], [1.83, 9.42, 22.93], [3.79, 6.78, 22.93], [1.83, 1.38, 22.93], [3.79, 4.02, 22.93], [0.91, 6.85, 23.88], [4.68, 9.4, 23.77], [0.98, 4.08, 23.75], [4.61, 1.37, 23.78], [2.83, 2.66, 24.8], [2.8, 8.08, 24.83], [0.03, 5.39, 24.84], [5.59, 10.8, 24.77], [4.92, 3.86, 25.8], [0.86, 1.44, 25.74], [4.66, 6.74, 25.85], [0.89, 9.42, 25.8], [2.89, 1.67, 27.31], [2.49, 4.61, 25.99], [3.53, 9.93, 26.18], [1.9, 6.98, 27.05], [5.48, 8.19, 27.61], [0.15, 2.79, 27.63], [2.93, 10.65, 27.93], [2.57, 5.33, 27.83], [3.17, 8.73, 28.49], [5.23, 5.73, 28.36], [5.49, 0.35, 28.24], [3.34, 3.66, 28.62], [4.94, 2.36, 46.7], [3.5, 10.46, 46.7], [5.12, 0.54, 46.91], [3.32, 8.64, 46.91], [2.32, 2.5, 45.44], [0.5, 10.6, 45.44], [2.33, 0.49, 45.41], [0.49, 8.59, 45.41], [5.14, 2.49, 43.8], [3.29, 10.59, 43.8], [5.15, 0.48, 43.82], [3.29, 8.58, 43.82], [2.34, 2.5, 42.26], [0.48, 10.6, 42.26], [2.33, 0.49, 42.26], [0.49, 8.59, 42.26], [5.15, 2.5, 40.69], [3.29, 10.6, 40.69], [5.14, 0.49, 40.69], [3.3, 8.59, 40.69], [2.34, 2.5, 39.12], [0.48, 10.6, 39.12], [2.33, 0.49, 39.12], [0.49, 8.59, 39.12], [5.15, 2.5, 37.55], [3.29, 10.6, 37.55], [5.14, 0.49, 37.55], [3.3, 8.59, 37.55], [2.34, 2.5, 35.98], [0.48, 10.6, 35.98], [2.33, 0.49, 35.98], [0.49, 8.59, 35.98], [5.16, 2.5, 34.42], [3.29, 10.6, 34.42], [5.14, 0.49, 34.42], [3.3, 8.59, 34.43], [2.35, 2.5, 32.87], [0.48, 10.59, 32.86], [2.34, 0.49, 32.84], [0.48, 8.59, 32.86], [5.18, 2.5, 31.25], [3.33, 10.59, 31.29], [5.15, 0.5, 31.29], [3.3, 8.6, 31.32], [2.31, 2.49, 29.82], [0.53, 10.54, 29.82], [2.34, 0.53, 29.75], [0.49, 8.65, 29.78], [4.94, 7.76, 46.7], [3.5, 5.06, 46.7], [5.12, 5.94, 46.91], [3.32, 3.24, 46.91], [2.32, 7.9, 45.44], [0.5, 5.2, 45.44], [2.33, 5.89, 45.41], [0.49, 3.19, 45.41], [5.14, 7.89, 43.8], [3.29, 5.19, 43.8], [5.15, 5.88, 43.82], [3.29, 3.18, 43.82], [2.34, 7.9, 42.26], [0.48, 5.2, 42.26], [2.33, 5.89, 42.26], [0.49, 3.19, 42.26], [5.15, 7.9, 40.69], [3.29, 5.2, 40.69], [5.14, 5.89, 40.69], [3.3, 3.19, 40.69], [2.34, 7.9, 39.12], [0.48, 5.2, 39.12], [2.33, 5.89, 39.12], [0.49, 3.19, 39.12], [5.15, 7.9, 37.55], [3.29, 5.2, 37.55], [5.14, 5.89, 37.55], [3.3, 3.19, 37.55], [2.34, 7.9, 35.98], [0.48, 5.2, 35.98], [2.33, 5.89, 35.98], [0.49, 3.19, 35.98], [5.15, 7.9, 34.42], [3.29, 5.2, 34.41], [5.14, 5.89, 34.42], [3.31, 3.19, 34.43], [2.33, 7.9, 32.88], [0.48, 5.19, 32.87], [2.33, 5.89, 32.83], [0.5, 3.19, 32.86], [5.13, 7.9, 31.26], [3.31, 5.18, 31.26], [5.12, 5.9, 31.32], [3.34, 3.18, 31.32], [2.2, 7.88, 29.9], [0.48, 5.13, 29.84], [2.28, 5.96, 29.76], [0.58, 3.23, 29.79]], "largest_force_eV_per_A": 0.049}, "notes_on_the_results": {"warnings": ["The joined cell has rearranged, moving an atom of F in AgAuF₄ by 2.2 Å, and another search could end elsewhere.", "The crystals have begun to react or mix, and the values include that. These atoms have lost at least half of their shortest bonds to their own crystal, and are bonded to the other: 2 F of AgAuF₄ (from Au to Ga)."]}, "run_times": ["structure search with the learned potential PET-MAD and D3 (192 atoms): 661 s on 16 vCPUs (AMD EPYC).", "r²SCAN+rVV10 potentials and edges of a bulk crystal in our DFT code, 2 runs (4 to 12 atoms): 5 to 6 s each on 16 vCPUs (AMD EPYC, Intel Xeon).", "HSE06 band edges of a bulk crystal in our DFT code, 2 runs (4 to 12 atoms): 8 to 9 s each on 16 vCPUs (AMD EPYC, Intel Xeon).", "r²SCAN+rVV10 relaxation of a slab in our DFT code, 3 runs (96 to 192 atoms): 84 to 511 s each on 16 vCPUs (Intel Xeon).", "r²SCAN+rVV10 single point of a slab in our DFT code, 3 runs (96 to 192 atoms): 41 to 557 s each on 16 vCPUs (Intel Xeon)."]}